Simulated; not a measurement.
{"series": "Paramagnetic pairs with a vacancy of O in zircon, ZrSiO₄, at the charge +2", "what_changes": "its partner (a small v is a vacancy)", "about": "These values are gathered from the members' own records, and the series may have further members that aren't given here. A pair of members is compared in the methods that have both. The methods disagree on it if two put it in opposite orders, each by more than any stated margin, and it's otherwise too close to tell if one is within that margin. Signs are counted likewise. A percentage is null where the mean size is within the margin. Agreement between methods doesn't show that they're right.", "quantities": [{"quantity": "the principal hyperfine coupling of ¹⁷O, for the shell and along the axis where it's largest in HSE06, in MHz", "methods_and_checks": ["These are calculated by DFT in VASP, in HSE06, a dielectric-dependent PBE0, r²SCAN and PBEsol, all at HSE06's static structure, with no spin–orbit coupling. Even in the hybrids, a small isotropic part can be off by tens of per cent or more for that reason, as each record's tests on radicals show. Each cell has one k-point. For the same spin density a coupling goes as 1/S. Against measured couplings, HSE06's median error in size was 7% for nuclei other than transition-metal guests' own, which passed our check, and 39% for those, which missed it: d³ and d⁵ ions were too small, and the d⁷ and d⁸ ions of Co, Ni and Cu too large."], "members": [{"member": "Al_Si, S = 1/2", "note": "a small coupling of Zr is rough", "HSE06": -306.0, "DD-PBE0": -308.0, "r²SCAN": -356.0, "PBEsol": -259.0}, {"member": "La_Zr, S = 1/2", "note": "a small coupling of Zr is rough", "HSE06": -244.0, "DD-PBE0": -246.0, "r²SCAN": -244.0, "PBEsol": -167.0}, {"member": "N_O, S = 1/2", "note": "a small coupling of Zr is rough", "HSE06": -22.8, "DD-PBE0": -22.7, "r²SCAN": -25.8, "PBEsol": -24.5}], "agreement": {"margin": 1.0, "all methods": {"on_each_member's_sign": {"agree": 3, "disagree": 0}, "on_each_pair's_order": {"agree": 3, "disagree": 0}}, "DD-PBE0 against HSE06": {"on_each_member's_sign": {"agree": 3, "disagree": 0}, "on_each_pair's_order": {"agree": 3, "disagree": 0}, "mean_difference": -1.3, "mean_absolute_difference_as_percent_of_the_mean_size": 0.7, "mean_absolute_difference_in_changes_between_members_as_percent_of_their_mean_size": 0.7}, "r²SCAN against HSE06": {"on_each_member's_sign": {"agree": 3, "disagree": 0}, "on_each_pair's_order": {"agree": 3, "disagree": 0}, "mean_difference": -17.7, "mean_absolute_difference_as_percent_of_the_mean_size": 9.3, "mean_absolute_difference_in_changes_between_members_as_percent_of_their_mean_size": 17.7}, "PBEsol against HSE06": {"on_each_member's_sign": {"agree": 3, "disagree": 0}, "on_each_pair's_order": {"agree": 3, "disagree": 0}, "mean_difference": 40.8, "mean_absolute_difference_as_percent_of_the_mean_size": 21.9, "mean_absolute_difference_in_changes_between_members_as_percent_of_their_mean_size": 27.8}}}, {"quantity": "the principal hyperfine coupling of ²⁹Si, for the shell and along the axis where it's largest in HSE06, in MHz", "methods_and_checks": ["These are calculated by DFT in VASP, in HSE06, a dielectric-dependent PBE0, r²SCAN and PBEsol, all at HSE06's static structure, with no spin–orbit coupling. Even in the hybrids, a small isotropic part can be off by tens of per cent or more for that reason, as each record's tests on radicals show. Each cell has one k-point. For the same spin density a coupling goes as 1/S. Against measured couplings, HSE06's median error in size was 7% for nuclei other than transition-metal guests' own, which passed our check, and 39% for those, which missed it: d³ and d⁵ ions were too small, and the d⁷ and d⁸ ions of Co, Ni and Cu too large."], "members": [{"member": "Al_Si, S = 1/2", "note": "a small coupling of Zr is rough", "HSE06": 1.66, "DD-PBE0": 1.64, "r²SCAN": 2.06, "PBEsol": 2.42}, {"member": "La_Zr, S = 1/2", "note": "a small coupling of Zr is rough", "HSE06": 27.1, "DD-PBE0": 27.3, "r²SCAN": 25.7, "PBEsol": 19.8}, {"member": "N_O, S = 1/2", "note": "a small coupling of Zr is rough", "HSE06": 33.4, "DD-PBE0": 33.5, "r²SCAN": 34.7, "PBEsol": 30.0}], "agreement": {"margin": 1.0, "all methods": {"on_each_member's_sign": {"agree": 3, "disagree": 0}, "on_each_pair's_order": {"agree": 3, "disagree": 0}}, "DD-PBE0 against HSE06": {"on_each_member's_sign": {"agree": 3, "disagree": 0}, "on_each_pair's_order": {"agree": 3, "disagree": 0}, "mean_difference": 0.0933, "mean_absolute_difference_as_percent_of_the_mean_size": 0.5, "mean_absolute_difference_in_changes_between_members_as_percent_of_their_mean_size": 0.7}, "r²SCAN against HSE06": {"on_each_member's_sign": {"agree": 3, "disagree": 0}, "on_each_pair's_order": {"agree": 3, "disagree": 0}, "mean_difference": 0.1, "mean_absolute_difference_as_percent_of_the_mean_size": 5.0, "mean_absolute_difference_in_changes_between_members_as_percent_of_their_mean_size": 8.5}, "PBEsol against HSE06": {"on_each_member's_sign": {"agree": 3, "disagree": 0}, "on_each_pair's_order": {"agree": 3, "disagree": 0}, "mean_difference": -3.31, "mean_absolute_difference_as_percent_of_the_mean_size": 18.4, "mean_absolute_difference_in_changes_between_members_as_percent_of_their_mean_size": 25.4}}}, {"quantity": "the principal hyperfine coupling of ⁹¹Zr, for the shell and along the axis where it's largest in HSE06, in MHz", "methods_and_checks": ["These are calculated by DFT in VASP, in HSE06, a dielectric-dependent PBE0, r²SCAN and PBEsol, all at HSE06's static structure, with no spin–orbit coupling. Even in the hybrids, a small isotropic part can be off by tens of per cent or more for that reason, as each record's tests on radicals show. Each cell has one k-point. For the same spin density a coupling goes as 1/S. Against measured couplings, HSE06's median error in size was 7% for nuclei other than transition-metal guests' own, which passed our check, and 39% for those, which missed it: d³ and d⁵ ions were too small, and the d⁷ and d⁸ ions of Co, Ni and Cu too large."], "members": [{"member": "Al_Si, S = 1/2", "note": "a small coupling of Zr is rough", "HSE06": 12.9, "DD-PBE0": 12.2, "r²SCAN": 11.9, "PBEsol": 10.5}, {"member": "La_Zr, S = 1/2", "note": "a small coupling of Zr is rough", "HSE06": 11.8, "DD-PBE0": 11.8, "r²SCAN": 9.96, "PBEsol": 8.43}, {"member": "N_O, S = 1/2", "note": "a small coupling of Zr is rough", "HSE06": 17.1, "DD-PBE0": 16.8, "r²SCAN": 18.0, "PBEsol": 14.4}], "agreement": {"margin": 1.0, "all methods": {"on_each_member's_sign": {"agree": 3, "disagree": 0}, "on_each_pair's_order": {"agree": 2, "disagree": 0, "too_close_to_tell": 1}}, "DD-PBE0 against HSE06": {"on_each_member's_sign": {"agree": 3, "disagree": 0}, "on_each_pair's_order": {"agree": 2, "disagree": 0, "too_close_to_tell": 1}, "mean_difference": -0.333, "mean_absolute_difference_as_percent_of_the_mean_size": 2.4, "mean_absolute_difference_in_changes_between_members_as_percent_of_their_mean_size": 13.2}, "r²SCAN against HSE06": {"on_each_member's_sign": {"agree": 3, "disagree": 0}, "on_each_pair's_order": {"agree": 3, "disagree": 0}, "mean_difference": -0.647, "mean_absolute_difference_as_percent_of_the_mean_size": 8.9, "mean_absolute_difference_in_changes_between_members_as_percent_of_their_mean_size": 51.7}, "PBEsol against HSE06": {"on_each_member's_sign": {"agree": 3, "disagree": 0}, "on_each_pair's_order": {"agree": 3, "disagree": 0}, "mean_difference": -2.82, "mean_absolute_difference_as_percent_of_the_mean_size": 20.3, "mean_absolute_difference_in_changes_between_members_as_percent_of_their_mean_size": 18.3}}}]}